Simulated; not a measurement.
{"formula": "EuBiO2(NO3)", "space_group": "Cm", "property": "orbital make-up of the electronic states", "method": {"name": "r²SCAN, with Löwdin's projections of the states", "program": "our DFT code", "known_error": "In our tests on 61 crystals, our DFT code and VASP agreed within 0.05 eV on a centre and 1 point on a share nine times in ten, but another choice of orbitals often changes a share by 10 to 60% of itself, and typically moves a centre by 0.1 eV, or by 0.3 for an early metal's d and 0.7 for a metal's p."}, "notes": ["Our DFT code projects the states on free atoms' orbitals, made orthogonal by Löwdin's method, and our own script averages over energy, so counts and shares are approximate.", "A shell's centre is the mean energy of the middle 80% of its filled states, over all its element's atoms, and its marks are the means around their 10% and 90% points. Its count includes its share of the bonds, so a formally empty shell has one too.", "Energies are from the Fermi level, and states are counted down to −12 eV, or −17 for Bi 6s. A shell may have gaps between its marks, so its centre is a mean and needn't be a level. Weight in a distant band can pull a mark far out, and the centre too.", "Densities of states are of both spins, and are converged to about 5%, except beside narrow peaks and in dips. Those at the Fermi level are averaged over about 0.1 eV, so beside a steep edge they take in its tail.", "The rest of the states lies in shells that aren't named, such as most elements' outer s, or in no orbital, as between the atoms. Most metals' empty p shells aren't projected on, so their neighbours' counts and shares take in part of that weight.", "The d shell of Eu is wide enough to take in part of the neighbours' states, so its weight in the filled states and at the Fermi level can be too high.", "These states are calculated without spin–orbit coupling, which would split Bi 6p and Eu 4f.", "The remaining notes are on the crystal's structure and ground state.", "r²SCAN can make the volume of a compound of divalent Eu 5% too small.", "r²SCAN can choose the wrong magnetic order in a metal."], "caution": "Some of these results are doubtful; see the notes after them.", "values": {"filled_shells": {"Eu 5d": {"electrons_per_atom": 0.8, "centre_eV": -5.51, "lower_mark_eV": -10.1, "upper_mark_eV": -3.2}, "Eu 4f": {"electrons_per_atom": 6.7, "centre_eV": -0.41, "lower_mark_eV": -0.6, "upper_mark_eV": -0.2}, "Bi 6s": {"electrons_per_atom": 1.6, "centre_eV": -10.54, "lower_mark_eV": -12.4, "upper_mark_eV": -3.7}, "Bi 6p": {"electrons_per_atom": 1.4, "centre_eV": -5.4, "lower_mark_eV": -7.0, "upper_mark_eV": -3.3}, "N 2p": {"electrons_per_atom": 1.9, "centre_eV": -10.82, "lower_mark_eV": -11.4, "upper_mark_eV": -7.1}, "O 2p": {"electrons_per_atom": 4.5, "centre_eV": -5.36, "lower_mark_eV": -10.1, "upper_mark_eV": -3.5}}, "states_at_the_fermi_level_per_eV_per_atom": 0.52, "mean_states_per_eV_per_atom_in_ranges_from_the_fermi_level": {"−1.5 to 0 eV": 0.58, "−0.3 to 0 eV": 0.85, "0 to 0.3 eV": 0.35, "0 to 1.5 eV": 0.17}, "shares_at_the_fermi_level_percent": {"Eu 4f": 65, "O 2p": 19, "N 2p": 12, "Eu 5d": 2, "Bi 6p": 1, "the rest": 1}, "states_at_the_fermi_level_per_eV_per_atom_of_its_element": {"Eu 5d": 0.063, "Eu 4f": 2.68, "Bi 6s": 0.003, "Bi 6p": 0.058, "N 2p": 0.5, "O 2p": 0.15}}, "structure": {"cell": {"a": 5.626, "b": 14.029, "c": 5.694, "beta": 90.39}, "sites": [["Eu", "4b", 0, 0.1544, 0], ["Bi", "4b", 0.0016, 0.3242, 0.4961], ["N", "2a", 0.485, 0, 0.0237], ["N", "2a", 0.9837, 0, 0.5203], ["O", "2a", 0.0587, 0, 0.7332], ["O", "2a", 0.2861, 0, 0.1293], ["O", "4b", 0.084, 0.421, 0.9756], ["O", "4b", 0.2494, 0.2478, 0.7329], ["O", "4b", 0.2482, 0.2481, 0.2597], ["O", "4b", 0.4456, 0.4214, 0.4191]], "relaxed_in": "r²SCAN", "starting_structure": "a guess, made by putting other elements into another crystal's structure, and relaxing or resizing it with learned potentials"}, "ground_state": {"method": "r²SCAN", "program": "our DFT code", "energy_above_hull_meV_per_atom": 34, "magnetic_order": "ferromagnetic", "kind_of_order_is_decided_in_this_method": false}, "notes_on_the_results": {"notes": ["What a shell has below the lowest energy that is counted, as in the 2s bands of N, O and F, is left out, so its count can be short. That limit may run through a band here, so the marks and centres of N 2p and O 2p may depend on it.", "Within 1.5 eV of the Fermi level the density of states, per eV and atom and averaged over about 0.1 eV, is highest (2.15) at −0.35 eV. It stays above half of that from −0.62 to −0.23 eV. Unaveraged, it is under 0.002, as in a gap or a very light band, from about −2.63 to −0.72 eV.", "The remaining notes are on the crystal's structure and ground state.", "The magnetic order is undecided, since the lowest states are too close to rank with confidence.", "r²SCAN puts europium's filled 4f states too high, which often closes a gap, and then makes its magnetic order unreliable. In that functional the crystal's electrons nearly fill whole bands, so the real one may well be a semiconductor."]}, "run_times": {"this_property": ["Our DFT code, r²SCAN single point with density of states (16 atoms, 294 k-points, 2,028-point k-mesh for the density of states, spin-polarised): 9.7 min on 16 vCPUs (Intel Xeon)."]}}